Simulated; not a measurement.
{"formula": "La3NiGaS7", "space_group": "P6_3", "property": "orbital make-up of the electronic states", "method": {"name": "r²SCAN, with Löwdin's projections of the states", "program": "our DFT code", "known_error": "In our tests on 61 crystals, our DFT code and VASP agreed within 0.05 eV on a centre and 1 point on a share nine times in ten, but another choice of orbitals often changes a share by 10 to 60% of itself, and typically moves a centre by 0.1 eV, or by 0.3 for an early metal's d and 0.7 for a metal's p."}, "notes": ["Our DFT code projects the states on free atoms' orbitals, made orthogonal by Löwdin's method, and our own script averages over energy, so counts and shares are approximate.", "A shell's centre is the mean energy of the middle 80% of its filled states, over all its element's atoms, and its marks are the means around their 10% and 90% points. Its count includes its share of the bonds, so a formally empty shell has one too.", "Energies are from the valence-band top, and states are counted down to −12 eV, or −17 for La 5d, Ga 4s, Ga 4p and S 3p. A shell may have gaps between its marks, so its centre is a mean and needn't be a level. Weight in a distant band can pull a mark far out, and the centre too.", "The shares of the highest filled and the lowest empty state are means over any states that are degenerate with them. Those within 0.3 eV can differ, since a flatter band nearby can outweigh that state.", "The rest of the states lies in shells that aren't named, such as most elements' outer s, or in no orbital, as between the atoms. Most metals' empty p shells aren't projected on, so their neighbours' counts and shares take in part of that weight.", "The d shell of La is wide enough to take in part of the neighbours' states, so its weight in the filled states can be too high.", "The f shell of La is empty in the free atom, so its count is mixed in from other states, and its weight in the filled states depends much on the projection.", "r²SCAN puts the empty f levels of La too low, so their share of the lowest empty states can be too high.", "The remaining notes are on the crystal's structure and ground state.", "r²SCAN can choose the wrong magnetic order, or give one to a crystal that really has none."], "caution": "The crystal's structure or ground state is in some doubt; see the notes after the results.", "structure": {"cell": {"a": 10.135, "c": 6.134}, "sites": [["La", "6c", 0.146, 0.3736, 0], ["Ni", "2a", 0, 0, 0.3056], ["Ga", "2b", "1/3", "2/3", 0.4215], ["S", "2b", "1/3", "2/3", 0.7862], ["S", "6c", 0.0889, 0.2229, 0.5646], ["S", "6c", 0.0966, 0.5763, 0.2766]], "relaxed_in": "r²SCAN", "starting_structure": "a guess, made by putting other elements into a known structure and scaling its cell"}, "values": {"filled_shells": {"La 5d": {"electrons_per_atom": 1.7, "centre_eV": null, "lower_mark_eV": null, "upper_mark_eV": -1.1}, "La 4f": {"electrons_per_atom": 0.2, "centre_eV": -1.53, "lower_mark_eV": -4.7, "upper_mark_eV": -0.4}, "Ni 3d": {"electrons_per_atom": 8.5, "centre_eV": -2.14, "lower_mark_eV": -4.0, "upper_mark_eV": -0.7}, "Ga 4s": {"electrons_per_atom": 0.9, "centre_eV": -7.63, "lower_mark_eV": -12.7, "upper_mark_eV": -4.7}, "Ga 4p": {"electrons_per_atom": 1.7, "centre_eV": null, "lower_mark_eV": null, "upper_mark_eV": -2.0}, "S 3p": {"electrons_per_atom": 4.7, "centre_eV": -2.12, "lower_mark_eV": -4.3, "upper_mark_eV": -0.7}}, "shares_within_0.3_eV_of_the_valence_band_top_percent": {"S 3p": 72, "Ni 3d": 19, "La 5d": 4, "La 4f": 3, "the rest": 3}, "shares_within_0.3_eV_of_the_conduction_band_bottom_percent": {"Ni 3d": 63, "S 3p": 21, "La 5d": 8, "La 4f": 4, "the rest": 4}, "shares_of_the_highest_filled_state_percent": {"S 3p": 71, "Ni 3d": 21, "La 5d": 3, "La 4f": 2, "the rest": 2}, "shares_of_the_lowest_empty_state_percent": {"Ni 3d": 63, "S 3p": 18, "La 5d": 10, "La 4f": 3, "the rest": 5}}, "ground_state": {"method": "r²SCAN", "program": "our DFT code", "energy_above_hull_meV_per_atom": 0, "magnetic_order": "antiferromagnetic"}, "notes_on_the_results": {"notes": ["Part of La 5d lies far down, among the s bands, which pull its lower mark down to −11.8 eV, and can pull its centre too, which comes out at −3.58 eV, so neither is given as a value.", "Part of Ga 4p lies far down, among the s bands, which pull its lower mark down to −12.7 eV, and can pull its centre too, which comes out at −6.11 eV, so neither is given as a value.", "The remaining notes are on the crystal's structure and ground state.", "Without a U, the gap in r²SCAN of a compound with moments on an open d shell can be several times too narrow."]}, "run_times": {"this_property": ["Our DFT code, r²SCAN single point with density of states (24 atoms, 36 k-points, 441-point k-mesh for the density of states, spin-polarised): 3.6 min on 16 vCPUs (AMD EPYC)."]}}